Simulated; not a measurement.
{"material": "Fm-3m NiSi₂(110) on Pmc2₁ AlGaN₂(100) [wurtzite (11-20)]", "family": "metals on semiconductors and insulators", "design": {"substrate": "AlGaN2", "film": "NiSi2", "fit": 1}, "method": "One abrupt interface between two stoichiometric slabs in vacuum, at 0 K, with the film strained to the substrate. Indices are on the axes of each space group's standard setting. Each crystal was relaxed beforehand in r²SCAN+rVV10 in VASP. The learned potential PET-MAD ranked its faces and endings, and with D3 chose the arrangement, and but for magnetic metals and some other magnets set the film's thinning and inner displacements and each slab's far face, which DFT holds as they are. r²SCAN+rVV10 in our DFT code (PAW, 480 eV, dipole correction) relaxed up to 6 Å on each side of the interface, and the same atoms of each slab alone, for up to three pairs of endings. The values are those of the pair with the highest work of separation less the cost of its two cuts, which is the potential's less what the bare slabs gain in DFT. Band edges are those of the unstrained bulk crystals in HSE06, plus any spin–orbit shift from r²SCAN in VASP, lined up by the atoms' potentials in each slab's middle, and followed to the interface along any field there.", "check_against_measurements": {"summary": "The barriers were compared with published measurements on 249 pairs, whatever face was measured and with a pair's two barriers related by its measured gap, and were 0.45 eV off for electrons and 0.53 for holes (root mean square), with the largest misses on wide gaps. Their differences between two substrates under one metal beat predicting none, though for electrons only narrowly without the gaps of over 5 eV, but those between two metals on one substrate didn't: they were 0.44 eV off against 0.38, though 70% of those measured at 0.2 eV or more had the right sign. The works were compared with those of 62 pairs, mostly from liquid drops on ceramics or glass and then raised by 28% (the median by which the solid metals' calculated surface energies exceed their liquids' measured surface tensions), and were 0.76 J/m² too high on average, most of all on nitrides, SiC and diamond, and their differences were worse than predicting none (1.04 against 0.54 J/m²). The dipole is unchecked. Where two metals' barriers were calculated to differ by 0.65 eV or more, the measured difference was typically a third of that, so a ranking of metals is the calculation's, and may not hold in real contacts. The 25 electron barriers that were calculated at 0.6 eV or less, with 1.5 eV or more for holes, were 0.5 eV too low on average. About a fifth of the library was added after this comparison: most of its magnets, ordered alloys and semimetals, every crystal of over 24 atoms, and those with Pr, Nd or a noble gas. Eleven electron barriers with those metals, seven of them Cr's, were then 0.77 eV off, or 0.43 without Cr on BN, which was 2.2 eV too low. Three more were stopped unfinished.", "properties": {"electron barrier": {"bar": "missed, with an error in a change of substrate of 0.63 eV, against a bar of 0.40 and 1.31 for predicting no change", "least_change_taken_as_resolved": "0.65 eV"}, "hole barrier": {"bar": "missed, with an error in a change of substrate of 0.80 eV, against a bar of 0.40 and 1.71 for predicting no change", "least_change_taken_as_resolved": "0.8 eV"}}, "failed": {"a barrier's change between two metals on one substrate": "an error of 0.44 eV, against a bar of 0.40 and 0.38 for predicting no change", "work of separation": "an error in a change of 1.04 J/m², against a bar of 0.45 and 0.54 for predicting no change"}}, "known_limit": "Against measurements of liquid metals on crystals with a gap, this method's works of separation did worse than predicting no change. They are those of ideal, clean faces, and can be many times the measured ones, above all on diamond, SiC and nitrides.", "warnings": ["Under this face, AlGaN₂'s ordered cell has planes with unlike shares of Ga and Al, where a random alloy's are alike. So its bare levels and the values belong to this ordering and ending, and needn't be the alloy's.", "AlGaN₂ is a small ordered cell, which stands for a crystal whose mixed atoms are usually disordered. Its gap and band edges may differ from a random one's by a few tenths of an eV.", "Nothing tests how far the two crystals would react in time, or whether this interface could be grown. Other faces, endings or oxygen contents can give very different values."], "substrate": {"formula": "AlGaN2", "space_group": "Pmc2_1", "lattice_lengths_A": [3.141, 5.435, 5.088], "face": "(100)", "cells_in_the_ending": 1, "outer_planes_before_relaxing": "Ga₂N₂, Al₂N₂ at 1.6 Å", "on_the_relaxed_bare_face": "each element's outermost atom lies at a depth of 0.0 Å for N, 0.2 Å for Ga and 1.5 Å for Al", "hse06_gap_eV": 4.39, "r2scan_rvv10_gap_without_spin_orbit_coupling_eV": 3.55, "spin_orbit_coupling_included": true, "bare_ionisation_energy_eV": 6.97, "bare_electron_affinity_eV": 2.58}, "film": {"formula": "NiSi2", "space_group": "Fm-3m", "lattice_lengths_A": [5.375, 5.375, 5.375], "face": "(110)", "cells_in_the_ending": 1, "outer_planes_before_relaxing": "NiSi₂, NiSi₂ at 1.9 Å", "on_the_relaxed_bare_face": "each element's outermost atom lies at a depth of 0.0 Å for Si and 0.1 Å for Ni", "note": "The lattice lengths are the unstrained crystal's, and the bare levels the strained film's.", "bare_work_function_eV": 4.72}, "fit": "4 cells of NiSi₂(110) on 3 of AlGaN₂(100), with [001] along [010], in 83.0 Å² and 228 atoms; the film is strained by +1.1% and +0.4% in the plane and −0.4% along its normal", "values": {"electron_barrier_eV": 1.43, "hole_barrier_eV": 2.96, "work_of_separation_J_per_m2": 2.13, "shortest_distance_across_A": 1.81, "interface_dipole_eV": 0.7}, "standard_errors": {}, "definitions": {"electron_barrier_eV": "The substrate's conduction edge less the Fermi level.", "hole_barrier_eV": "The Fermi level less the substrate's valence edge.", "work_of_separation_J_per_m2": "The energy to part the interface into two relaxed slabs, with the film still strained.", "shortest_distance_across_A": "The shortest distance between an atom of the substrate and one of the film.", "interface_dipole_eV": "How far joining raises the film's levels against the substrate's, from where a common vacuum level puts them."}, "search": ["the learned potential PET-MAD, with D3's dispersion, relaxed 32 placings of 2 pairs of endings, and has a work of separation of 2.17 J/m² for this one", "AlGaN₂ ends, before relaxing and in one cell of its face, in Ga₂N₂, Al₂N₂ at 1.6 Å", "NiSi₂ ends, before relaxing and in one cell of its face, in NiSi₂, NiSi₂ at 1.9 Å", "AlGaN₂'s indices are on its ordered cell's axes, and its (100) is the (11-20) face of its parent wurtzite"], "other_endings": ["in the same DFT with AlGaN₂ ending in Al₂N₂, Ga₂N₂ at 1.6 Å, which ranks 0.28 J/m² behind: electron barrier 1.80 eV, hole barrier 2.59 eV, dipole +0.61 eV and work of separation 1.84 J/m², with a bare ionisation energy of 6.69 eV for AlGaN₂ and Si–N nearest across (its joined cell's furthest atom, of Si, moved 0.34 Å)"], "bonding": "shortest distance across 1.81 Å (Si–N, the film's atom first); contacts within 1.17 times their covalent radii and 0.7 Å of both atoms' shortest: Si–N 7.2 per nm² at 1.81–1.88 Å, Si–Ga 4.8 per nm² at 2.29–2.40 Å, Ni–Ga 4.8 per nm² at 2.40–2.42 Å", "structure": {"cell_A": [[0.0, 5.435, 0.0], [-15.263, 0.0, 0.0], [0.0, 0.0, 44.8]], "symbols": "Al Al N N Ga Ga N N Al Al N N Ga Ga N N Al Al N N Ga Ga N N Al Al N N Ga Ga N N Al Al N N Ga Ga N N Al Al N N Ga Ga N N Al Al N N Ga Ga N N Al Al N N Ga Ga N N Al Al N N Ga Ga N N Al Al N N Ga Ga N N Al Al N N Ga Ga N N Al Al N N Ga Ga N N Al Al N N Ga Ga N N Al Al N N Ga Ga N N Al Al N N Ga Ga N N Al Al N N Ga Ga N N Al Al N N Ga Ga N N Al Al N N Ga Ga N N Ni Si Si Ni Si Si Ni Si Si Ni Si Si Ni Si Si Ni Si Si Ni Si Si Ni Si Si Ni Si Si Ni Si Si Ni Si Si Ni Si Si Ni Si Si Ni Si Si Ni Si Si Ni Si Si Ni Si Si Ni Si Si Ni Si Si Ni Si Si Ni Si Si Ni Si Si Ni Si Si Ni Si Si Ni Si Si Ni Si Si Ni Si Si Ni Si Si", "substrate_atoms": 144, "positions_from_the_learned_potential_A": [[-7.73, 3.44, 7.42], [-5.18, 1.99, 7.41], [-9.49, 3.59, 7.2], [-6.94, 1.84, 7.2], [-5.08, 4.53, 8.72], [-7.62, 0.9, 8.72], [-7.04, 4.5, 8.77], [-9.58, 0.94, 8.77], [-7.63, 3.61, 10.36], [-5.09, 1.82, 10.36], [-9.53, 3.59, 10.33], [-6.98, 1.84, 10.33], [-5.08, 4.52, 11.91], [-7.63, 0.91, 11.91], [-7.04, 4.49, 11.91], [-9.59, 0.94, 11.91], [-7.63, 3.62, 13.48], [-5.09, 1.82, 13.48], [-9.52, 3.58, 13.48], [-6.98, 1.85, 13.48], [-5.09, 4.52, 15.05], [-7.63, 0.92, 15.05], [-7.05, 4.49, 15.05], [-9.6, 0.94, 15.05], [-7.63, 3.62, 16.62], [-5.09, 1.82, 16.62], [-9.52, 3.58, 16.62], [-6.98, 1.85, 16.62], [-5.09, 4.52, 18.19], [-7.63, 0.92, 18.19], [-7.05, 4.49, 18.19], [-9.6, 0.94, 18.19], [-7.64, 3.63, 19.74], [-5.09, 1.82, 19.76], [-9.53, 3.58, 19.76], [-6.98, 1.87, 19.76], [-5.1, 4.54, 21.3], [-7.64, 0.94, 21.31], [-7.05, 4.53, 21.31], [-9.6, 0.94, 21.34], [-7.61, 3.66, 22.85], [-5.08, 1.83, 22.95], [-9.49, 3.55, 22.83], [-6.98, 1.9, 22.89], [-5.1, 4.55, 24.47], [-7.74, 1.08, 24.43], [-7.1, 4.67, 24.39], [-9.76, 0.96, 24.49], [-2.64, 3.44, 7.42], [-0.09, 1.99, 7.41], [-4.4, 3.59, 7.2], [-1.85, 1.84, 7.2], [-15.25, 4.53, 8.72], [-2.53, 0.9, 8.72], [-1.95, 4.5, 8.77], [-4.49, 0.94, 8.77], [-2.54, 3.61, 10.36], [-15.26, 1.82, 10.36], [-4.44, 3.59, 10.33], [-1.89, 1.84, 10.33], [-15.26, 4.52, 11.91], [-2.54, 0.91, 11.91], [-1.96, 4.49, 11.91], [-4.5, 0.94, 11.91], [-2.54, 3.62, 13.48], [-0.0, 1.82, 13.48], [-4.43, 3.58, 13.48], [-1.89, 1.85, 13.48], [-0.0, 4.52, 15.05], [-2.55, 0.92, 15.05], [-1.96, 4.49, 15.05], [-4.51, 0.94, 15.05], [-2.54, 3.62, 16.62], [-0.0, 1.82, 16.62], [-4.43, 3.58, 16.62], [-1.89, 1.85, 16.62], [-0.0, 4.52, 18.19], [-2.55, 0.92, 18.19], [-1.96, 4.49, 18.19], [-4.51, 0.94, 18.19], [-2.55, 3.62, 19.75], [-0.01, 1.81, 19.74], [-4.43, 3.59, 19.77], [-1.89, 1.86, 19.76], [-0.01, 4.5, 21.31], [-2.56, 0.91, 21.29], [-1.97, 4.5, 21.34], [-4.51, 0.96, 21.36], [-2.61, 3.62, 22.86], [-15.24, 1.78, 22.85], [-4.48, 3.6, 22.89], [-1.86, 1.89, 22.83], [-0.11, 4.36, 24.43], [-2.31, 0.97, 24.41], [-2.13, 4.48, 24.49], [-4.39, 0.94, 24.49], [-12.81, 3.44, 7.42], [-10.27, 1.99, 7.41], [-14.57, 3.59, 7.2], [-12.03, 1.84, 7.2], [-10.17, 4.53, 8.72], [-12.71, 0.9, 8.72], [-12.12, 4.5, 8.77], [-14.67, 0.94, 8.77], [-12.72, 3.61, 10.36], [-10.17, 1.82, 10.36], [-14.61, 3.59, 10.33], [-12.07, 1.84, 10.33], [-10.17, 4.52, 11.91], [-12.72, 0.91, 11.91], [-12.13, 4.49, 11.91], [-14.68, 0.94, 11.91], [-12.72, 3.62, 13.48], [-10.18, 1.82, 13.48], [-14.61, 3.58, 13.48], [-12.06, 1.85, 13.48], [-10.18, 4.52, 15.05], [-12.72, 0.92, 15.05], [-12.14, 4.49, 15.05], [-14.68, 0.94, 15.05], [-12.72, 3.62, 16.62], [-10.18, 1.82, 16.62], [-14.61, 3.58, 16.62], [-12.06, 1.85, 16.62], [-10.18, 4.52, 18.19], [-12.72, 0.92, 18.19], [-12.14, 4.49, 18.19], [-14.68, 0.94, 18.19], [-12.72, 3.61, 19.76], [-10.18, 1.82, 19.75], [-14.61, 3.57, 19.76], [-12.07, 1.85, 19.77], [-10.19, 4.52, 21.29], [-12.73, 0.89, 21.3], [-12.15, 4.48, 21.36], [-14.68, 0.91, 21.31], [-12.72, 3.61, 22.95], [-10.24, 1.82, 22.86], [-14.61, 3.54, 22.9], [-12.11, 1.84, 22.89], [-9.94, 4.47, 24.41], [-12.73, 0.89, 24.47], [-12.02, 4.49, 24.49], [-14.72, 0.77, 24.39], [-5.38, 2.72, 37.49], [-7.29, 4.16, 37.6], [-7.29, 1.28, 37.6], [-7.29, 0.0, 35.56], [-5.39, 1.35, 35.71], [-5.38, 4.09, 35.71], [-5.39, 2.72, 33.78], [-7.29, 4.05, 33.77], [-7.29, 1.38, 33.77], [-7.29, 5.43, 31.91], [-5.39, 1.35, 31.91], [-5.39, 4.08, 31.91], [-5.38, 2.75, 30.06], [-7.3, 4.16, 29.99], [-7.3, 1.45, 30.07], [-7.29, 0.26, 28.1], [-5.33, 1.52, 28.11], [-5.44, 4.33, 28.32], [-5.26, 3.19, 26.49], [-7.3, 4.28, 26.14], [-7.24, 1.93, 26.51], [-9.2, 2.72, 37.49], [-11.11, 4.16, 37.6], [-11.11, 1.28, 37.6], [-11.11, 0.0, 35.56], [-9.2, 1.35, 35.71], [-9.2, 4.09, 35.71], [-9.2, 2.72, 33.78], [-11.11, 4.05, 33.77], [-11.11, 1.38, 33.77], [-11.11, 5.43, 31.91], [-9.2, 1.35, 31.91], [-9.2, 4.08, 31.91], [-9.22, 2.75, 30.05], [-11.11, 4.12, 29.97], [-11.1, 1.33, 29.97], [-11.1, 0.03, 27.91], [-9.23, 1.57, 28.06], [-9.15, 4.32, 28.3], [-9.29, 3.22, 26.43], [-11.51, 3.94, 26.12], [-10.68, 1.48, 26.01], [-13.02, 2.72, 37.49], [-14.92, 4.16, 37.6], [-14.92, 1.28, 37.6], [-14.92, 0.0, 35.56], [-13.02, 1.35, 35.71], [-13.02, 4.09, 35.71], [-13.02, 2.72, 33.78], [-14.93, 4.05, 33.77], [-14.93, 1.38, 33.77], [-14.93, 5.43, 31.91], [-13.02, 1.35, 31.91], [-13.02, 4.08, 31.91], [-13.01, 2.69, 30.06], [-14.93, 3.99, 30.07], [-14.93, 1.27, 29.99], [-14.92, 5.18, 28.1], [-13.07, 1.11, 28.32], [-12.96, 3.92, 28.11], [-12.89, 2.25, 26.49], [-14.87, 3.51, 26.51], [-14.93, 1.16, 26.14], [-1.57, 2.72, 37.49], [-3.47, 4.16, 37.6], [-3.47, 1.28, 37.6], [-3.48, 0.0, 35.56], [-1.57, 1.35, 35.71], [-1.57, 4.09, 35.71], [-1.57, 2.72, 33.78], [-3.48, 4.05, 33.77], [-3.48, 1.38, 33.77], [-3.48, 5.43, 31.91], [-1.57, 1.35, 31.91], [-1.57, 4.08, 31.91], [-1.58, 2.68, 30.05], [-3.47, 4.1, 29.97], [-3.48, 1.32, 29.97], [-3.46, 5.41, 27.91], [-1.52, 1.11, 28.3], [-1.6, 3.87, 28.06], [-1.67, 2.21, 26.43], [-3.05, 3.96, 26.01], [-3.88, 1.5, 26.12]], "relaxed_positions_A": [[-7.73, 3.44, 7.42], [-5.18, 1.99, 7.41], [-9.49, 3.59, 7.2], [-6.94, 1.84, 7.2], [-5.08, 4.53, 8.72], [-7.62, 0.9, 8.72], [-7.04, 4.5, 8.77], [-9.58, 0.94, 8.77], [-7.63, 3.61, 10.36], [-5.09, 1.82, 10.36], [-9.53, 3.59, 10.33], [-6.98, 1.84, 10.33], [-5.08, 4.52, 11.91], [-7.63, 0.91, 11.91], [-7.04, 4.49, 11.91], [-9.59, 0.94, 11.91], [-7.63, 3.62, 13.48], [-5.09, 1.82, 13.48], [-9.52, 3.58, 13.48], [-6.98, 1.85, 13.48], [-5.09, 4.52, 15.05], [-7.63, 0.92, 15.05], [-7.05, 4.49, 15.05], [-9.6, 0.94, 15.05], [-7.63, 3.62, 16.62], [-5.09, 1.82, 16.62], [-9.52, 3.58, 16.62], [-6.98, 1.85, 16.62], [-5.09, 4.52, 18.19], [-7.63, 0.92, 18.19], [-7.05, 4.49, 18.19], [-9.6, 0.94, 18.19], [-7.64, 3.63, 19.75], [-5.09, 1.82, 19.77], [-9.53, 3.58, 19.75], [-6.98, 1.86, 19.75], [-5.1, 4.54, 21.32], [-7.64, 0.94, 21.33], [-7.05, 4.53, 21.29], [-9.6, 0.94, 21.34], [-7.61, 3.65, 22.85], [-5.08, 1.83, 22.97], [-9.49, 3.55, 22.83], [-6.98, 1.9, 22.88], [-5.09, 4.55, 24.5], [-7.73, 1.08, 24.45], [-7.09, 4.67, 24.34], [-9.75, 0.96, 24.51], [-2.64, 3.44, 7.42], [-0.09, 1.99, 7.41], [-4.4, 3.59, 7.2], [-1.85, 1.84, 7.2], [-15.25, 4.53, 8.72], [-2.53, 0.9, 8.72], [-1.95, 4.5, 8.77], [-4.49, 0.94, 8.77], [-2.54, 3.61, 10.36], [-15.26, 1.82, 10.36], [-4.44, 3.59, 10.33], [-1.89, 1.84, 10.33], [-15.26, 4.52, 11.91], [-2.54, 0.91, 11.91], [-1.96, 4.49, 11.91], [-4.5, 0.94, 11.91], [-2.54, 3.62, 13.48], [-0.0, 1.82, 13.48], [-4.43, 3.58, 13.48], [-1.89, 1.85, 13.48], [-0.0, 4.52, 15.05], [-2.55, 0.92, 15.05], [-1.96, 4.49, 15.05], [-4.51, 0.94, 15.05], [-2.54, 3.62, 16.62], [-0.0, 1.82, 16.62], [-4.43, 3.58, 16.62], [-1.89, 1.85, 16.62], [-0.0, 4.52, 18.19], [-2.55, 0.92, 18.19], [-1.96, 4.49, 18.19], [-4.51, 0.94, 18.19], [-2.55, 3.62, 19.76], [-0.01, 1.81, 19.75], [-4.44, 3.59, 19.76], [-1.9, 1.85, 19.75], [-0.01, 4.5, 21.33], [-2.56, 0.91, 21.32], [-1.97, 4.5, 21.34], [-4.52, 0.96, 21.36], [-2.6, 3.62, 22.89], [-15.25, 1.78, 22.85], [-4.48, 3.6, 22.89], [-1.86, 1.89, 22.83], [-0.1, 4.35, 24.45], [-2.29, 0.98, 24.45], [-2.12, 4.48, 24.51], [-4.38, 0.95, 24.51], [-12.81, 3.44, 7.42], [-10.27, 1.99, 7.41], [-14.57, 3.59, 7.2], [-12.03, 1.84, 7.2], [-10.17, 4.53, 8.72], [-12.71, 0.9, 8.72], [-12.12, 4.5, 8.77], [-14.67, 0.94, 8.77], [-12.72, 3.61, 10.36], [-10.17, 1.82, 10.36], [-14.61, 3.59, 10.33], [-12.07, 1.84, 10.33], [-10.17, 4.52, 11.91], [-12.72, 0.91, 11.91], [-12.13, 4.49, 11.91], [-14.68, 0.94, 11.91], [-12.72, 3.62, 13.48], [-10.18, 1.82, 13.48], [-14.61, 3.58, 13.48], [-12.06, 1.85, 13.48], [-10.18, 4.52, 15.05], [-12.72, 0.92, 15.05], [-12.14, 4.49, 15.05], [-14.68, 0.94, 15.05], [-12.72, 3.62, 16.62], [-10.18, 1.82, 16.62], [-14.61, 3.58, 16.62], [-12.06, 1.85, 16.62], [-10.18, 4.52, 18.19], [-12.72, 0.92, 18.19], [-12.14, 4.49, 18.19], [-14.68, 0.94, 18.19], [-12.72, 3.61, 19.77], [-10.18, 1.82, 19.76], [-14.62, 3.57, 19.75], [-12.07, 1.84, 19.76], [-10.2, 4.52, 21.32], [-12.73, 0.9, 21.32], [-12.15, 4.47, 21.36], [-14.68, 0.91, 21.29], [-12.71, 3.6, 22.97], [-10.23, 1.81, 22.89], [-14.61, 3.54, 22.88], [-12.11, 1.83, 22.89], [-9.92, 4.45, 24.45], [-12.73, 0.89, 24.5], [-12.01, 4.48, 24.51], [-14.72, 0.76, 24.34], [-5.34, 2.72, 37.59], [-7.24, 4.16, 37.7], [-7.24, 1.28, 37.7], [-7.25, 0.0, 35.66], [-5.34, 1.35, 35.82], [-5.34, 4.1, 35.82], [-5.34, 2.72, 33.88], [-7.25, 4.06, 33.88], [-7.25, 1.38, 33.87], [-7.25, 5.44, 32.01], [-5.34, 1.35, 32.01], [-5.34, 4.08, 32.01], [-5.33, 2.73, 30.15], [-7.25, 4.16, 30.06], [-7.25, 1.41, 30.16], [-7.25, 0.24, 28.17], [-5.3, 1.55, 28.15], [-5.36, 4.3, 28.39], [-5.27, 3.24, 26.5], [-7.3, 4.25, 26.1], [-7.21, 1.9, 26.53], [-9.15, 2.72, 37.59], [-11.06, 4.16, 37.7], [-11.06, 1.28, 37.7], [-11.06, 0.0, 35.66], [-9.15, 1.35, 35.82], [-9.15, 4.1, 35.82], [-9.16, 2.72, 33.88], [-11.06, 4.06, 33.88], [-11.06, 1.38, 33.87], [-11.06, 5.44, 32.01], [-9.16, 1.35, 32.01], [-9.16, 4.08, 32.01], [-9.16, 2.72, 30.14], [-11.05, 4.12, 30.04], [-11.06, 1.32, 30.04], [-11.05, -0.01, 27.94], [-9.21, 1.57, 28.09], [-9.11, 4.27, 28.38], [-9.29, 3.25, 26.45], [-11.52, 3.91, 26.15], [-10.67, 1.49, 26.06], [-12.97, 2.72, 37.59], [-14.87, 4.16, 37.7], [-14.87, 1.28, 37.7], [-14.88, 0.0, 35.66], [-12.97, 1.35, 35.82], [-12.97, 4.1, 35.82], [-12.97, 2.72, 33.88], [-14.88, 4.06, 33.88], [-14.88, 1.38, 33.87], [-14.88, 5.44, 32.01], [-12.97, 1.35, 32.01], [-12.97, 4.08, 32.01], [-12.96, 2.71, 30.15], [-14.88, 4.02, 30.16], [-14.88, 1.28, 30.06], [-14.88, 5.2, 28.17], [-12.99, 1.14, 28.39], [-12.93, 3.88, 28.15], [-12.9, 2.2, 26.5], [-14.85, 3.54, 26.53], [-14.93, 1.18, 26.1], [-1.52, 2.72, 37.59], [-3.43, 4.16, 37.7], [-3.43, 1.28, 37.7], [-3.43, 0.0, 35.66], [-1.52, 1.35, 35.82], [-1.52, 4.1, 35.82], [-1.52, 2.72, 33.88], [-3.43, 4.06, 33.88], [-3.43, 1.38, 33.87], [-3.43, 5.44, 32.01], [-1.52, 1.35, 32.01], [-1.52, 4.08, 32.01], [-1.53, 2.71, 30.14], [-3.43, 4.12, 30.04], [-3.42, 1.32, 30.04], [-3.42, 5.45, 27.94], [-1.48, 1.17, 28.38], [-1.57, 3.86, 28.09], [-1.66, 2.19, 26.45], [-3.04, 3.95, 26.06], [-3.89, 1.53, 26.15]], "largest_force_eV_per_A": 0.052}, "run_times": ["structure search with the learned potential PET-MAD and D3 (228 atoms): 615 s on 16 vCPUs (AMD EPYC).", "r²SCAN+rVV10 potentials and edges of a bulk crystal in our DFT code (8 atoms): 5 s on 16 vCPUs (AMD EPYC).", "HSE06 band edges of a bulk crystal in our DFT code (8 atoms): 7 s on 16 vCPUs (AMD EPYC).", "r²SCAN+rVV10 relaxation of a slab in our DFT code, 5 runs (84 to 228 atoms): 90 to 1,066 s each on 16 vCPUs (AMD EPYC).", "r²SCAN+rVV10 single point of a slab in our DFT code, 5 runs (84 to 228 atoms): 65 to 308 s each on 16 vCPUs (AMD EPYC, Intel Xeon)."]}